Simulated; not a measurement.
{"material": "Ia-3d Y₃Al₅O₁₂(110) on F-43m GaSb(110)", "family": "junctions of semiconductors and insulators", "design": {"substrate": "GaSb", "film": "Y3Al5O12", "fit": 1}, "method": "One abrupt interface between two stoichiometric slabs in vacuum, at 0 K, with the film strained to the substrate. Indices are on the axes of each space group's standard setting. Each crystal was relaxed beforehand in r²SCAN+rVV10 in VASP. The learned potential PET-MAD ranked its faces and endings, and with D3 chose the arrangement, and but for magnetic metals and some other magnets set the film's thinning and inner displacements and each slab's far face, which DFT holds as they are. r²SCAN+rVV10 in our DFT code (PAW, 480 eV, dipole correction) relaxed up to 6 Å on each side of the interface, and the same atoms of each slab alone, for up to three pairs of endings. The values are those of the pair with the highest work of separation less the cost of its two cuts, which is the potential's less what the bare slabs gain in DFT. That pair's bare film is then compared, by its shape, with a table, made once beforehand, of the substrates that this library's calculations relaxed for the same cut of its face. Here the most like of them lies clearly above the lowest in a cell that tiles this one, of those with no more paired anions. So the film is also started from that lowest slab, strained to fit, and relaxed and run in the same way as the search's. It ends 0.22 J/m² lower, so the work of separation, the film's bare levels and the dipole are that film's. The field that carries the film's band edges to the interface in the joined cell is still fitted with the search's own film. Band edges are those of the unstrained bulk crystals in HSE06, plus any spin–orbit shift, lined up by the atoms' potentials in each slab's middle, and followed to the interface along any field there. The spin–orbit shifts of GaSb and Y₃Al₅O₁₂ are from r²SCAN in VASP.", "check_against_measurements": {"summary": "The valence offsets were compared with published measurements on 103 pairs, whatever face was measured, and the conduction offsets on 40, many of them derived from measured gaps. They were 0.91 and 0.93 eV off (root mean square). Half of the valence offsets were within 0.38 eV, but 19 missed by over 1 eV, and the worst by 3.9 eV. Sorted afterwards, those with a face that is said to be made neutral by a partly filled plane, or with a warning of a field, did no better than predicting no change, and those with a gap of over 6 eV were about 1.2 eV off. The work and the dipole are unchecked. About a fifth of the library was added after this comparison: most of its magnets, ordered alloys and semimetals, every crystal of over 24 atoms, and those with Pr, Nd or a noble gas.", "properties": {"valence offset": {"bar": "missed, with a mean error in a change of 0.92 eV, against a bar of 0.35 and 1.76 for predicting no change", "least_change_taken_as_resolved": "0.95 eV"}, "conduction offset": {"bar": "missed, with a mean error in a change of 0.70 eV, against a bar of 0.35 and 1.42 for predicting no change", "least_change_taken_as_resolved": "0.95 eV"}}}, "known_limit": "Our DFT code often warns that a k-mesh, which is shifted off Γ, lacks the crystal's symmetry. For 107 bulk crystals with that warning, the HSE06 gaps were within 0.1 eV of VASP's. Its effect on the slabs is untested.", "warnings": ["Only those faces of Y₃Al₅O₁₂ that have small cells were tried, so it may have one of lower energy.", "Nothing tests how far the two crystals would react in time, or whether this interface could be grown. Other faces, endings or oxygen contents can give very different values."], "caution": "Some of these results are doubtful; see the notes after them.", "substrate": {"formula": "GaSb", "space_group": "F-43m", "lattice_lengths_A": [6.11, 6.11, 6.11], "face": "(110)", "cells_in_the_ending": 1, "outer_planes_before_relaxing": "GaSb, GaSb at 2.2 Å", "on_the_relaxed_bare_face": "each element's outermost atom lies at a depth of 0.0 Å for Sb and 0.8 Å for Ga", "hse06_gap_eV": 0.61, "r2scan_rvv10_gap_without_spin_orbit_coupling_eV": 0.49, "spin_orbit_coupling_included": true, "bare_ionisation_energy_eV": 4.55, "bare_electron_affinity_eV": 3.93}, "film": {"formula": "Y3Al5O12", "space_group": "Ia-3d", "lattice_lengths_A": [11.98, 11.98, 11.98], "face": "(110)", "cells_in_the_ending": 1, "outer_planes_before_relaxing": "O, YAl at 0.4 Å, O₃ at 1.0 Å, Y₂Al₂O₄ at 1.6 Å (the cut goes through a plane of O₄, and leaves it partly filled, with O)", "on_the_relaxed_bare_face": "each element's outermost atom lies at a depth of 0.0 Å for O, 0.6 Å for Y and 0.6 Å for Al", "note": "The lattice lengths are the unstrained crystal's, and the bare levels the strained film's.", "hse06_gap_eV": 6.25, "r2scan_rvv10_gap_without_spin_orbit_coupling_eV": 5.06, "spin_orbit_coupling_included": true, "bare_ionisation_energy_eV": 7.53, "bare_electron_affinity_eV": 1.29}, "fit": "1 cell of Y₃Al₅O₁₂(110) on 4 of GaSb(110), with [1-11] along [1-1-1], in 105.6 Å² and 288 atoms; the film is strained by +2.0% and +2.0% in the plane and −1.1% along its normal", "values": {"valence_offset_eV": -3.62, "conduction_offset_eV": 2.01, "work_of_separation_J_per_m2": 0.76, "shortest_distance_across_A": 1.81, "interface_dipole_eV": -0.64, "alignment": "straddling (type I), with the lower conduction edge in GaSb and the higher valence edge in GaSb"}, "standard_errors": {}, "definitions": {"valence_offset_eV": "The film's valence edge less the substrate's.", "conduction_offset_eV": "The film's conduction edge less the substrate's.", "work_of_separation_J_per_m2": "The energy to part the interface into two relaxed slabs, with the film still strained.", "shortest_distance_across_A": "The shortest distance between an atom of the substrate and one of the film.", "interface_dipole_eV": "How far joining raises the film's levels against the substrate's, from where a common vacuum level puts them."}, "search": ["the learned potential PET-MAD, with D3's dispersion, relaxed 32 placings, and has a work of separation of 0.97 J/m² for this one, against its own bare slabs", "GaSb ends, before relaxing and in one cell of its face, in GaSb, GaSb at 2.2 Å", "Y₃Al₅O₁₂ ends, before relaxing and in one cell of its face, in O, YAl at 0.4 Å, O₃ at 1.0 Å, Y₂Al₂O₄ at 1.6 Å (the cut goes through a plane of O₄, and leaves it partly filled, with O)"], "other_endings": [], "bonding": "shortest distance across 1.81 Å (O–Ga, the film's atom first); contacts within 1.17 times their covalent radii and 0.7 Å of both atoms' shortest: O–Ga 3.8 per nm² at 1.81–2.06 Å, Al–Ga 0.9 per nm² at 2.52 Å, Al–Sb 1.9 per nm² at 2.53–2.75 Å, Y–Sb 1.9 per nm² at 3.10–3.46 Å", "structure": {"cell_A": [[8.64, 6.11, 0.0], [-8.64, 6.11, 0.0], [0.0, 0.0, 57.6]], "symbols": "Ga Sb Ga Sb Ga Sb Ga Sb Ga Sb Ga Sb Ga Sb Ga Sb Ga Sb Ga Sb Ga Sb Ga Sb Ga Sb Ga Sb Ga Sb Ga Sb Ga Sb Ga Sb Ga Sb Ga Sb Ga Sb Ga Sb Ga Sb Ga Sb Ga Sb Ga Sb Ga Sb Ga Sb Ga Sb Ga Sb Ga Sb Ga Sb Ga Sb Ga Sb Ga Sb Ga Sb Ga Sb Ga Sb Ga Sb Ga Sb Ga Sb Ga Sb Ga Sb Ga Sb O Y Al O O O Y Y Al Al O O O O O O O O Al Al Al Al O O O O O O O O Y Y Al Al O O O O Y Y Al Al O O O O Y Y Al Al O O O O O O O O Al Al Al Al O O O O O O O O Y Y Al Al O O O O Y Y Al Al O O O O Y Y Al Al O O O O O O O O Al Al Al Al O O O O O O O O Y Y Al Al O O O O Y Y Al Al O O O O Y Y Al Al O O O O O O O O Al Al Al Al O O O O O O O O Y Y Al Al O O O O Y Y Al Al O O O O Y Y Al Al O O O O O O O O Al Al Al Al O O O O O O O O Y Y Al Al O O O Y Al O", "substrate_atoms": 88, "positions_from_the_learned_potential_A": [[-0.01, 6.57, 7.35], [-2.17, 7.85, 6.57], [-2.16, 9.14, 8.9], [0.0, 10.68, 9.03], [-4.32, 6.12, 11.17], [-2.16, 7.66, 11.14], [-2.16, 9.16, 13.32], [4.32, 4.58, 13.32], [-4.32, 6.11, 15.48], [-2.16, 7.64, 15.48], [-2.16, 9.16, 17.64], [4.32, 4.58, 17.64], [-4.32, 6.11, 19.8], [-2.16, 7.64, 19.8], [-2.16, 9.16, 21.96], [4.32, 4.58, 21.96], [-4.28, 6.06, 24.19], [-2.17, 7.7, 24.13], [-2.23, 9.64, 26.03], [4.15, 4.95, 26.55], [-4.12, 6.19, 28.28], [-2.09, 7.84, 27.86], [-4.33, 6.57, 7.35], [2.15, 1.74, 6.57], [2.16, 3.03, 8.9], [4.32, 4.57, 9.03], [0.0, 0.01, 11.17], [2.16, 1.55, 11.14], [2.16, 3.05, 13.32], [-0.0, 4.58, 13.32], [0.0, 0.0, 15.48], [2.16, 1.53, 15.48], [2.16, 3.05, 17.64], [-0.0, 4.58, 17.64], [0.0, 0.0, 19.8], [-6.48, 7.64, 19.8], [2.16, 3.05, 21.96], [-0.0, 4.58, 21.96], [-8.56, 6.15, 24.12], [-6.39, 7.67, 24.16], [2.31, 3.05, 26.38], [-0.03, 4.32, 26.21], [-8.33, 5.89, 28.75], [-6.25, 7.61, 28.54], [4.31, 6.57, 7.35], [2.15, 7.85, 6.57], [2.16, 9.14, 8.9], [-4.32, 4.57, 9.03], [0.0, 6.12, 11.17], [2.16, 7.66, 11.14], [2.16, 9.16, 13.32], [-0.0, 10.69, 13.32], [0.0, 6.11, 15.48], [2.16, 7.64, 15.48], [2.16, 9.16, 17.64], [-0.0, 10.69, 17.64], [0.0, 6.11, 19.8], [2.16, 7.64, 19.8], [2.16, 9.16, 21.96], [-0.0, 10.69, 21.96], [-0.05, 6.06, 24.16], [2.11, 7.61, 24.04], [2.07, 9.06, 26.23], [0.1, 10.82, 26.33], [-0.05, 6.2, 28.0], [2.39, 7.26, 28.09], [-0.01, 0.46, 7.35], [-2.17, 1.74, 6.57], [-2.16, 3.03, 8.9], [0.0, 4.57, 9.03], [4.32, 6.12, 11.17], [-2.16, 1.55, 11.14], [-2.16, 3.05, 13.32], [-4.32, 4.58, 13.32], [4.32, 6.11, 15.48], [-2.16, 1.53, 15.48], [-2.16, 3.05, 17.64], [-4.32, 4.58, 17.64], [4.32, 6.11, 19.8], [6.48, 7.64, 19.8], [-2.16, 3.05, 21.96], [-4.32, 4.58, 21.96], [4.25, 6.08, 24.15], [6.46, 7.54, 24.05], [-2.23, 2.81, 26.27], [-4.33, 4.41, 26.32], [5.04, 6.05, 29.83], [-1.86, 1.42, 28.54], [3.15, 2.65, 51.03], [1.83, 6.76, 50.75], [1.85, 3.35, 50.21], [0.12, 3.44, 50.6], [5.14, 4.71, 50.35], [-1.28, 9.13, 50.41], [-3.5, 8.56, 50.24], [7.18, 5.21, 49.92], [5.28, 8.17, 49.69], [-1.08, 4.74, 49.98], [-2.75, 5.24, 50.11], [-1.79, 1.56, 49.96], [1.43, 8.47, 49.71], [2.36, 4.99, 49.67], [3.88, 7.16, 49.78], [-0.06, 6.22, 49.84], [0.34, 0.36, 49.15], [-4.68, 6.94, 49.05], [-4.08, 5.27, 48.88], [-0.31, 8.47, 49.01], [4.12, 5.2, 48.92], [-0.3, 2.1, 48.96], [-0.85, 3.92, 48.41], [-3.85, 3.38, 48.7], [4.33, 3.4, 48.25], [-0.36, 10.18, 48.2], [-1.83, 7.9, 48.1], [5.81, 5.66, 48.07], [-6.02, 4.68, 48.02], [1.56, 2.64, 48.43], [2.92, 8.41, 47.95], [0.82, 5.41, 47.8], [-5.41, 8.13, 48.0], [0.92, 11.4, 47.99], [3.11, 5.9, 47.43], [0.79, 7.66, 47.41], [-0.98, 1.73, 47.2], [-3.5, 5.54, 47.16], [-2.34, 9.79, 46.86], [-2.28, 3.67, 46.7], [6.31, 6.76, 46.78], [-2.26, 6.76, 46.83], [5.04, 7.91, 46.39], [-0.98, 5.64, 46.34], [-7.75, 5.85, 46.26], [-5.54, 7.66, 46.29], [0.93, 2.11, 45.83], [-5.57, 5.21, 45.82], [0.91, 8.29, 45.77], [3.09, 5.21, 45.8], [1.41, 4.56, 45.77], [2.59, 8.89, 45.75], [-2.76, 7.9, 45.57], [6.76, 5.58, 45.57], [-0.32, 9.5, 45.41], [4.32, 3.98, 45.41], [-3.8, 3.98, 44.91], [-0.84, 3.4, 44.91], [-0.16, 5.21, 44.74], [-4.48, 8.27, 44.74], [4.16, 8.27, 44.74], [-0.16, 11.32, 44.74], [3.48, 6.45, 44.57], [0.52, 7.03, 44.57], [-0.0, 0.93, 44.06], [-4.64, 6.45, 44.06], [2.44, 2.53, 43.91], [1.56, 10.96, 43.91], [-1.72, 5.82, 43.76], [5.72, 7.67, 43.76], [-1.25, 8.27, 43.69], [5.24, 5.21, 43.69], [-1.24, 2.15, 43.7], [-3.4, 5.22, 43.7], [-1.19, 10.71, 43.24], [-3.45, 8.88, 43.24], [3.3, 8.65, 43.06], [0.7, 4.84, 43.06], [-6.64, 6.74, 42.64], [2.0, 6.74, 42.64], [2.0, 9.79, 42.64], [2.0, 3.69, 42.64], [0.7, 8.65, 42.23], [3.3, 4.84, 42.23], [-3.45, 4.6, 42.05], [-1.2, 2.77, 42.05], [5.25, 8.27, 41.59], [-1.25, 5.21, 41.6], [-3.4, 8.26, 41.58], [-1.24, 11.33, 41.58], [5.72, 5.81, 41.53], [-1.72, 7.67, 41.53], [1.56, 2.52, 41.38], [-6.2, 4.85, 41.38], [-4.64, 7.04, 41.23], [-0.0, 0.33, 41.22], [0.52, 6.45, 40.72], [3.47, 7.03, 40.72], [4.16, 5.21, 40.55], [-0.16, 2.16, 40.55], [-4.48, 5.21, 40.55], [-0.16, 8.27, 40.55], [-0.85, 10.09, 40.38], [-3.8, 9.5, 40.38], [-4.32, 3.39, 39.87], [-0.32, 3.98, 39.87], [-1.88, 1.8, 39.72], [-2.76, 5.58, 39.72], [2.6, 4.61, 39.57], [1.4, 8.87, 39.57], [-5.57, 8.27, 39.5], [0.92, 11.33, 39.5], [3.08, 8.28, 39.52], [0.92, 5.21, 39.52], [-5.52, 5.83, 39.05], [0.87, 1.54, 39.05], [-1.03, 7.89, 38.87], [5.02, 5.59, 38.87], [-2.32, 3.69, 38.45], [-2.32, 9.8, 38.46], [-2.33, 6.75, 38.46], [6.32, 6.74, 38.46], [-3.62, 7.89, 38.04], [7.62, 5.59, 38.04], [0.87, 5.82, 37.86], [3.13, 7.66, 37.86], [0.93, 8.27, 37.41], [3.07, 5.22, 37.41], [0.92, 2.17, 37.4], [-5.56, 5.21, 37.4], [1.4, 10.72, 37.34], [2.6, 2.76, 37.34], [5.88, 7.9, 37.19], [-1.88, 5.58, 37.19], [-0.32, 3.39, 37.04], [-4.32, 3.98, 37.04], [4.84, 3.98, 36.53], [-0.84, 9.51, 36.53], [-0.16, 11.32, 36.36], [4.16, 8.27, 36.36], [-4.48, 8.27, 36.36], [-0.16, 5.21, 36.36], [-5.16, 6.45, 36.19], [0.52, 0.92, 36.19], [-0.02, 7.04, 35.71], [4.02, 6.45, 35.7], [2.45, 8.65, 35.58], [1.56, 4.86, 35.56], [6.94, 5.84, 35.34], [-2.94, 7.63, 35.34], [-1.27, 2.14, 35.33], [-3.4, 5.22, 35.31], [-1.27, 8.26, 35.33], [5.27, 5.22, 35.33], [-1.22, 4.59, 34.88], [-3.45, 2.76, 34.82], [3.3, 2.52, 34.68], [0.72, 10.99, 34.7], [2.01, 6.75, 34.31], [-6.63, 6.74, 34.32], [2.05, 3.7, 34.31], [1.98, 9.81, 34.32], [0.72, 2.55, 33.97], [-5.35, 4.83, 33.86], [5.18, 4.57, 33.7], [-1.19, 8.92, 33.71], [-3.38, 8.31, 33.1], [-1.28, 11.28, 33.05], [5.24, 8.26, 33.16], [-1.24, 5.23, 33.24], [-2.96, 5.71, 33.07], [-1.68, 1.63, 33.06], [1.56, 8.62, 33.1], [2.46, 4.89, 33.05], [3.94, 7.11, 32.85], [0.06, 6.36, 32.95], [0.53, 0.42, 32.23], [-5.21, 6.99, 32.23], [-4.6, 5.22, 32.18], [-0.16, 8.3, 32.2], [4.17, 5.13, 32.22], [-0.02, 2.22, 32.36], [-0.86, 3.94, 32.05], [-3.78, 3.37, 31.88], [4.09, 3.36, 31.6], [-0.1, 10.07, 31.64], [-1.82, 7.82, 31.54], [5.81, 5.52, 31.39], [-6.0, 4.56, 31.16], [1.27, 2.89, 31.28], [2.81, 8.37, 31.23], [1.11, 5.3, 31.18], [2.88, 2.21, 31.12], [0.99, 11.3, 31.09], [3.34, 5.87, 30.64], [0.91, 7.52, 30.85], [-3.42, 5.7, 30.16], [-2.23, 3.86, 30.39], [-1.97, 6.83, 30.18], [-0.77, 5.51, 29.78]], "relaxed_positions_A": [[-0.01, 6.57, 7.35], [-2.17, 7.85, 6.57], [-2.16, 9.14, 8.9], [0.0, 10.68, 9.03], [-4.32, 6.12, 11.17], [-2.16, 7.66, 11.14], [-2.16, 9.16, 13.32], [4.32, 4.58, 13.32], [-4.32, 6.11, 15.48], [-2.16, 7.64, 15.48], [-2.16, 9.16, 17.64], [4.32, 4.58, 17.64], [-4.32, 6.11, 19.8], [-2.16, 7.64, 19.8], [-2.16, 9.16, 21.96], [4.32, 4.58, 21.96], [-4.29, 6.06, 24.2], [-2.21, 7.74, 24.16], [-2.24, 9.69, 26.1], [4.05, 4.99, 26.42], [-4.09, 6.18, 28.28], [-2.06, 7.84, 27.89], [-4.33, 6.57, 7.35], [2.15, 1.74, 6.57], [2.16, 3.03, 8.9], [4.32, 4.57, 9.03], [0.0, 0.01, 11.17], [2.16, 1.55, 11.14], [2.16, 3.05, 13.32], [0.0, 4.58, 13.32], [0.0, 0.0, 15.48], [2.16, 1.53, 15.48], [2.16, 3.05, 17.64], [0.0, 4.58, 17.64], [0.0, 0.0, 19.8], [-6.48, 7.64, 19.8], [2.16, 3.05, 21.96], [0.0, 4.58, 21.96], [-8.56, 6.11, 24.13], [-6.41, 7.65, 24.14], [2.25, 3.05, 26.34], [-0.09, 4.29, 26.22], [-8.24, 5.92, 28.78], [-6.2, 7.67, 28.52], [4.31, 6.57, 7.35], [2.15, 7.85, 6.57], [2.16, 9.14, 8.9], [-4.32, 4.57, 9.03], [0.0, 6.12, 11.17], [2.16, 7.66, 11.14], [2.16, 9.16, 13.32], [0.0, 10.69, 13.32], [0.0, 6.11, 15.48], [2.16, 7.64, 15.48], [2.16, 9.16, 17.64], [0.0, 10.69, 17.64], [0.0, 6.11, 19.8], [2.16, 7.64, 19.8], [2.16, 9.16, 21.96], [0.0, 10.69, 21.96], [-0.09, 6.06, 24.17], [2.07, 7.61, 24.02], [2.08, 9.02, 26.22], [0.13, 10.82, 26.38], [-0.03, 6.18, 28.01], [2.48, 7.14, 28.04], [-0.01, 0.46, 7.35], [-2.17, 1.74, 6.57], [-2.16, 3.03, 8.9], [0.0, 4.57, 9.03], [4.32, 6.12, 11.17], [-2.16, 1.55, 11.14], [-2.16, 3.05, 13.32], [-4.32, 4.58, 13.32], [4.32, 6.11, 15.48], [-2.16, 1.53, 15.48], [-2.16, 3.05, 17.64], [-4.32, 4.58, 17.64], [4.32, 6.11, 19.8], [6.48, 7.64, 19.8], [-2.16, 3.05, 21.96], [-4.32, 4.58, 21.96], [4.24, 6.14, 24.06], [6.48, 7.54, 24.05], [-2.27, 2.76, 26.3], [-4.34, 4.39, 26.34], [5.07, 6.06, 29.91], [-1.85, 1.38, 28.57], [3.16, 2.63, 51.06], [1.84, 6.75, 50.78], [1.86, 3.34, 50.23], [0.14, 3.43, 50.63], [5.15, 4.7, 50.38], [-1.27, 9.12, 50.43], [-3.49, 8.55, 50.26], [7.19, 5.2, 49.94], [5.29, 8.15, 49.72], [-1.06, 4.73, 50.01], [-2.74, 5.23, 50.14], [-1.77, 1.55, 49.98], [1.44, 8.45, 49.73], [2.37, 4.98, 49.7], [3.9, 7.15, 49.81], [-0.05, 6.21, 49.87], [0.35, 0.35, 49.18], [-4.67, 6.93, 49.07], [-4.07, 5.26, 48.9], [-0.3, 8.45, 49.04], [4.14, 5.19, 48.95], [-0.28, 2.09, 48.99], [-0.84, 3.91, 48.43], [-3.84, 3.36, 48.72], [4.34, 3.39, 48.27], [-0.35, 10.16, 48.23], [-1.82, 7.89, 48.12], [5.82, 5.65, 48.09], [-6.01, 4.67, 48.05], [1.57, 2.63, 48.45], [2.93, 8.39, 47.98], [0.84, 5.4, 47.82], [-5.4, 8.12, 48.03], [0.93, 11.39, 48.01], [3.12, 5.89, 47.46], [0.8, 7.64, 47.43], [-0.97, 1.72, 47.22], [-3.49, 5.52, 47.19], [-2.33, 9.78, 46.88], [-2.27, 3.66, 46.72], [6.32, 6.74, 46.81], [-2.25, 6.75, 46.85], [5.05, 7.9, 46.41], [-0.97, 5.63, 46.37], [-7.73, 5.83, 46.29], [-5.53, 7.65, 46.32], [0.94, 2.1, 45.86], [-5.56, 5.2, 45.85], [0.92, 8.27, 45.79], [3.1, 5.2, 45.83], [1.42, 4.54, 45.79], [2.6, 8.88, 45.77], [-2.75, 7.89, 45.59], [6.77, 5.57, 45.59], [-0.31, 9.49, 45.44], [4.33, 3.97, 45.44], [-3.79, 3.96, 44.93], [-0.83, 3.38, 44.93], [-0.15, 5.2, 44.76], [-4.47, 8.26, 44.76], [4.17, 8.25, 44.76], [-0.15, 11.31, 44.76], [3.49, 6.44, 44.59], [0.53, 7.02, 44.59], [0.01, 0.91, 44.09], [-4.63, 6.43, 44.09], [2.45, 2.51, 43.93], [1.57, 10.94, 43.93], [-1.71, 5.8, 43.78], [5.73, 7.65, 43.78], [-1.24, 8.26, 43.72], [5.26, 5.2, 43.72], [-1.23, 2.14, 43.73], [-3.39, 5.21, 43.73], [-1.18, 10.7, 43.26], [-3.44, 8.86, 43.26], [3.31, 8.63, 43.08], [0.71, 4.82, 43.09], [-6.63, 6.73, 42.67], [2.01, 6.73, 42.67], [2.01, 9.78, 42.67], [2.01, 3.68, 42.67], [0.71, 8.63, 42.25], [3.31, 4.82, 42.25], [-3.44, 4.59, 42.07], [-1.18, 2.76, 42.08], [5.26, 8.26, 41.62], [-1.24, 5.2, 41.62], [-3.39, 8.25, 41.61], [-1.23, 11.32, 41.61], [5.73, 5.8, 41.56], [-1.71, 7.65, 41.56], [1.57, 2.51, 41.4], [-6.19, 4.84, 41.4], [-4.63, 7.02, 41.25], [0.01, 0.32, 41.25], [0.54, 6.44, 40.75], [3.48, 7.02, 40.75], [4.17, 5.2, 40.57], [-0.15, 2.14, 40.58], [-4.47, 5.2, 40.58], [-0.15, 8.25, 40.57], [-0.84, 10.07, 40.4], [-3.79, 9.49, 40.4], [-4.31, 3.38, 39.9], [-0.31, 3.97, 39.9], [-1.87, 1.78, 39.75], [-2.75, 5.56, 39.75], [2.61, 4.6, 39.59], [1.41, 8.85, 39.59], [-5.56, 8.25, 39.53], [0.94, 11.31, 39.53], [3.09, 8.26, 39.54], [0.93, 5.19, 39.54], [-5.5, 5.82, 39.07], [0.88, 1.53, 39.08], [-1.02, 7.88, 38.9], [5.03, 5.58, 38.9], [-2.31, 3.67, 38.48], [-2.31, 9.78, 38.48], [-2.31, 6.73, 38.48], [6.33, 6.72, 38.48], [-3.61, 7.88, 38.06], [7.63, 5.58, 38.07], [0.88, 5.81, 37.89], [3.14, 7.64, 37.89], [0.94, 8.25, 37.43], [3.08, 5.2, 37.43], [0.93, 2.15, 37.42], [-5.55, 5.19, 37.42], [1.41, 10.71, 37.37], [2.61, 2.75, 37.37], [5.89, 7.89, 37.22], [-1.87, 5.57, 37.22], [-0.31, 3.38, 37.06], [-4.31, 3.97, 37.06], [4.85, 3.96, 36.56], [-0.83, 9.49, 36.56], [-0.15, 11.31, 36.39], [4.17, 8.26, 36.39], [-4.47, 8.25, 36.39], [-0.15, 5.2, 36.39], [-5.15, 6.44, 36.22], [0.53, 0.91, 36.22], [-0.01, 7.03, 35.73], [4.03, 6.43, 35.73], [2.47, 8.64, 35.6], [1.57, 4.84, 35.59], [6.95, 5.83, 35.37], [-2.93, 7.62, 35.37], [-1.26, 2.12, 35.36], [-3.39, 5.2, 35.33], [-1.26, 8.25, 35.35], [5.28, 5.21, 35.36], [-1.2, 4.58, 34.9], [-3.44, 2.76, 34.85], [3.31, 2.5, 34.71], [0.73, 10.97, 34.73], [2.02, 6.74, 34.34], [-6.62, 6.72, 34.34], [2.06, 3.69, 34.34], [1.99, 9.8, 34.35], [0.73, 2.54, 34.0], [-5.34, 4.82, 33.87], [5.19, 4.55, 33.74], [-1.18, 8.91, 33.74], [-3.37, 8.3, 33.13], [-1.26, 11.26, 33.09], [5.25, 8.25, 33.18], [-1.22, 5.21, 33.27], [-2.94, 5.68, 33.08], [-1.67, 1.63, 33.08], [1.56, 8.61, 33.13], [2.47, 4.88, 33.08], [3.95, 7.1, 32.9], [0.08, 6.35, 32.97], [0.55, 0.4, 32.27], [-5.19, 6.98, 32.23], [-4.59, 5.2, 32.19], [-0.14, 8.28, 32.22], [4.18, 5.12, 32.27], [0.0, 2.2, 32.39], [-0.83, 3.94, 32.07], [-3.76, 3.36, 31.89], [4.1, 3.36, 31.63], [-0.09, 10.05, 31.67], [-1.81, 7.78, 31.58], [5.83, 5.52, 31.45], [-5.99, 4.54, 31.18], [1.29, 2.86, 31.3], [2.82, 8.36, 31.26], [1.12, 5.28, 31.21], [2.9, 2.21, 31.15], [1.0, 11.28, 31.1], [3.36, 5.87, 30.68], [0.93, 7.5, 30.87], [-3.41, 5.69, 30.16], [-2.21, 3.85, 30.41], [-1.96, 6.82, 30.2], [-0.75, 5.5, 29.78]], "largest_force_eV_per_A": 0.055}, "notes_on_the_results": {"warnings": ["Y₃Al₅O₁₂'s bare levels, and so the dipole, are those of its partly filled plane, and may be far from a real surface's. So may the line-up, where the crystals hardly bond.", "The joined cell has rearranged, moving an atom of Ga in GaSb by 1.6 Å, and another search could end elsewhere.", "The crystals have begun to react or mix, and the values include that. These atoms have lost at least half of their shortest bonds to their own crystal, and are bonded to the other: 1 O of Y₃Al₅O₁₂ (from Al to Ga).", "Alone, the slab of Y₃Al₅O₁₂ has rearranged, moving an atom of O by 2.9 Å. Its bare levels are that slab's, and the work is measured against it.", "The joined cell is the search's own, and wasn't started again from the lower bare film, so it may not be the lowest. A lower one would have a higher work, and could have another line-up and dipole.", "The comparison with measurements had each search's own bare slabs and joined cell, so it doesn't test a work that is found this way."]}, "run_times": ["structure search with the learned potential PET-MAD and D3 (288 atoms): 1,116 s on 16 vCPUs (Intel Xeon).", "r²SCAN+rVV10 potentials and edges of a bulk crystal in our DFT code, 2 runs (2 to 80 atoms): 4 to 13 s each on 16 vCPUs (AMD EPYC).", "HSE06 band edges of a bulk crystal in our DFT code (2 atoms): 8 s on 16 vCPUs (AMD EPYC).", "HSE06 band edges of a bulk crystal in our DFT code (80 atoms): 28 s on 60 vCPUs (AMD EPYC).", "r²SCAN+rVV10 relaxation of a slab in our DFT code, 3 runs (88 to 288 atoms): 67 to 1,591 s each on 16 vCPUs (AMD EPYC).", "r²SCAN+rVV10 single point of a slab in our DFT code, 3 runs (88 to 288 atoms): 44 to 554 s each on 16 vCPUs (AMD EPYC).", "r²SCAN+rVV10 relaxation of the film that starts from the table's slab in our DFT code (200 atoms): 366 s on 16 vCPUs (Intel Xeon).", "r²SCAN+rVV10 single point of the film that starts from the table's slab in our DFT code (200 atoms): 72 s on 16 vCPUs (Intel Xeon).", "HSE06 band edges of GaSb, at listed points and over the zone, in our DFT code (2 atoms): 11 s on 16 vCPUs (AMD EPYC).", "HSE06 band edges of Y₃Al₅O₁₂, at listed points and over the zone, in our DFT code (80 atoms): 61 s on 16 vCPUs (AMD EPYC)."]}